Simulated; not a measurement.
{"property": "segregation of a dopant, solute or vacancy to a planar fault", "host": "GaN", "host_structure": "zinc-blende", "fault": "intrinsic stacking fault on (1 1 1)", "guest": "interstitial H, at a charge of +1", "series": ["Interstitials at the intrinsic stacking fault on (1 1 1) in zinc-blende GaN"], "definition": "A segregation energy is that of the cell with the guest at a site, less that with it at the reference, 8.6 Å from the fault's middle. A negative one means that the fault binds the guest. The cell has a uniform background of opposite charge, and no free carriers. The record is for this charge alone, which needn't be the stable one. The fault is polar: in r²SCAN an electron's potential energy steps by +0.177 eV across it, as the height rises towards the cation face. So a positive guest lies 0.177 eV higher anywhere below the fault, until free carriers screen the step. Its energies are shifted to count from the crystal on the other side, with the repeated cell's own field taken out. Every method takes r²SCAN's step, so they agree more than they otherwise would.", "method": "r²SCAN, with plane waves and PAW, in a fixed periodic cell of 192 sites, in which the faults lie 21 Å apart and the guest 11.0 Å from its images. The learned potential PET-MAD, which knows no charge, relaxed 34 starts, in the empty spheres and bonds near the fault and far from it. r²SCAN relaxed every atom from 24 starts, among them the potential's lowest forms, shaken and without symmetry. The plane waves faded out smoothly about a cutoff of 510 eV, with Gaussian smearing of 0.01 eV, and energies are taken to zero width. The k-mesh was 2×2×1, shifted off Γ. The DFT code's search for lower electronic states ran on each final structure, and included magnetic ones. HSE06 and PBEsol repeated the main sites as single points on r²SCAN's structures, at 480 and 480 eV. The structures were scaled by 1.000 for PBEsol, which brings the pure host to that functional's own volume. There is no spin–orbit coupling, and no vibration or temperature. Neighbours are listed out to 2.38 Å, or to 1.22 times the nearest one's distance if that is more.", "known_errors": "No segregation energy has been checked against a measurement. Wider or longer cells moved ten guests' energies by 0.003 eV (3%) on average, and at most by 0.019. A search with about three times the starts, and harder shakes, changed one of 32 cases drawn at random by over 0.01 eV: an interstitial H, by 0.08. None of those guests had a lone pair.", "segregation_energy_on_the_lowest_site_found_in_the_fault's_own_layers_eV": {"r2SCAN": -0.02, "HSE06": 0.003, "PBEsol": 0.015}, "agreement": "The methods disagree on the sign. They span 0.035, or 276% of their mean size.", "lowest_site_near_the_fault": {"height_ang": 4.13, "segregation_energy_eV": {"r2SCAN": -0.093, "HSE06": -0.081, "PBEsol": -0.052}}, "sites": [{"height_ang": -0.42, "segregation_energy_eV": {"r2SCAN": 0.185}, "r2SCAN": {"neighbours_ang": "1 N at 1.020, 1 Ga at 1.862, 1 Ga at 2.215, 1 Ga at 2.236, 1 N at 2.276", "bader_charge_e": 0.27, "gap_on_a_mesh_that_misses_the_band_edges_eV": 2.95}}, {"height_ang": -0.66, "segregation_energy_eV": {"r2SCAN": 0.145}, "r2SCAN": {"neighbours_ang": "1 N at 1.031, 2 Ga at 2.042, 1 Ga at 2.113, 2 N at 2.288", "bader_charge_e": 0.37, "gap_on_a_mesh_that_misses_the_band_edges_eV": 2.96}}, {"height_ang": -1.01, "segregation_energy_eV": {"r2SCAN": 0.217}, "r2SCAN": {"neighbours_ang": "1 N at 1.015, 1 Ga at 1.846, 2 Ga at 2.258", "bader_charge_e": 0.23, "gap_on_a_mesh_that_misses_the_band_edges_eV": 2.88}}, {"height_ang": 1.53, "segregation_energy_eV": {"r2SCAN": -0.02, "HSE06": 0.003, "PBEsol": 0.015}, "r2SCAN": {"neighbours_ang": "1 N at 1.009, 1 Ga at 1.898", "bader_charge_e": 0.23, "gap_on_a_mesh_that_misses_the_band_edges_eV": 2.96}}, {"height_ang": 1.93, "segregation_energy_eV": {"r2SCAN": 0.062}, "r2SCAN": {"neighbours_ang": "1 N at 1.031, 2 Ga at 2.045, 1 Ga at 2.107, 2 N at 2.295", "bader_charge_e": 0.37, "gap_on_a_mesh_that_misses_the_band_edges_eV": 2.99}}, {"height_ang": -3.35, "segregation_energy_eV": {"r2SCAN": 0.182}, "r2SCAN": {"neighbours_ang": "1 N at 1.032, 1 Ga at 2.047, 2 Ga at 2.077, 1 N at 2.286, 2 N at 2.332", "bader_charge_e": 0.39, "gap_on_a_mesh_that_misses_the_band_edges_eV": 2.9}}, {"height_ang": 3.45, "segregation_energy_eV": {"r2SCAN": 0.02}, "r2SCAN": {"neighbours_ang": "1 N at 1.033, 3 Ga at 2.062, 3 N at 2.313", "bader_charge_e": 0.39, "gap_on_a_mesh_that_misses_the_band_edges_eV": 3.02}}, {"height_ang": 4.13, "segregation_energy_eV": {"r2SCAN": -0.093, "HSE06": -0.081, "PBEsol": -0.052}, "r2SCAN": {"neighbours_ang": "1 N at 1.009, 1 Ga at 1.905", "bader_charge_e": 0.24, "gap_on_a_mesh_that_misses_the_band_edges_eV": 3.01}}, {"height_ang": -4.33, "segregation_energy_eV": {"r2SCAN": 0.175}, "r2SCAN": {"neighbours_ang": "1 N at 1.033, 3 Ga at 2.062, 3 N at 2.311", "bader_charge_e": 0.38, "gap_on_a_mesh_that_misses_the_band_edges_eV": 2.86}}, {"height_ang": 4.41, "segregation_energy_eV": {"r2SCAN": 0.007}, "r2SCAN": {"neighbours_ang": "1 N at 1.032, 1 Ga at 2.027, 2 Ga at 2.088, 1 N at 2.258, 2 N at 2.353", "bader_charge_e": 0.39, "gap_on_a_mesh_that_misses_the_band_edges_eV": 2.98}}, {"height_ang": -8.55, "segregation_energy_eV": {"r2SCAN": 0.192}, "r2SCAN": {"neighbours_ang": "1 N at 1.032, 1 Ga at 2.039, 2 Ga at 2.079, 1 N at 2.279, 2 N at 2.339", "bader_charge_e": 0.39, "gap_on_a_mesh_that_misses_the_band_edges_eV": 2.84}}, {"height_ang": 8.64, "role": "the reference", "stands_at_eV": 0.0, "r2SCAN": {"neighbours_ang": "1 N at 1.033, 3 Ga at 2.062, 3 N at 2.312", "bader_charge_e": 0.39, "gap_on_a_mesh_that_misses_the_band_edges_eV": 2.94}}, {"height_ang": -8.79, "segregation_energy_eV": {"r2SCAN": 0.218}, "r2SCAN": {"neighbours_ang": "1 N at 1.020, 1 Ga at 1.860, 2 Ga at 2.235, 1 N at 2.289", "bader_charge_e": 0.26, "gap_on_a_mesh_that_misses_the_band_edges_eV": 2.84}}], "clean_fault_r2SCAN": {"energy_mJ_per_m2": -52.3, "expansion_along_the_normal_ang": -0.007, "volume_for_each_site_ang3": 11.38}, "perfect_crystal_r2SCAN": {"space_group": "F-43m (216)", "unstrained_cell_to_which_the_indices_refer": {"a_ang": 4.499, "b_ang": 4.499, "c_ang": 4.499, "alpha": 90.0, "beta": 90.0, "gamma": 90.0}, "bulk_modulus_at_fixed_shape_and_sites_GPa": 196, "unstrained_gap_eV": 2.18}, "structures_r2SCAN": {"about": "The atoms are those nearest the guest, in Å from it, with z along the fault's normal.", "cell_ang": [[9.543, -5.51, 0.0], [0.0, 11.019, 0.0], [0.0, 0.0, 20.771]], "at_a_height_of_1.53_ang": ["H 0.000 0.000 0.000", "N 0.002 0.001 1.009", "Ga 0.003 0.002 -1.898", "Ga -1.646 -0.950 1.456", "Ga 0.003 1.905 1.455", "Ga 1.651 -0.950 1.455", "N -1.623 -0.937 -1.912", "N 0.003 1.879 -1.912", "N 1.629 -0.937 -1.913", "N -1.590 -2.748 0.737", "N -3.175 -0.003 0.736", "N 1.595 -2.748 0.736", "N -1.583 2.756 0.736", "N 1.588 2.756 0.736", "N 3.180 -0.003 0.736", "Ga -1.586 -2.764 -1.208", "Ga -3.187 0.008 -1.208", "Ga 1.592 -2.764 -1.208", "Ga -1.598 2.761 -1.208", "Ga 1.603 2.761 -1.208", "Ga 3.192 0.008 -1.208"], "at_the_reference": ["H 0.000 0.000 0.000", "N 0.000 0.000 -1.033", "Ga -1.724 -0.996 -0.538", "Ga 0.000 1.991 -0.538", "Ga 1.724 -0.996 -0.537", "N -1.593 -0.920 1.400", "N 0.000 1.840 1.400", "N 1.593 -0.920 1.400", "Ga -1.601 0.924 2.068", "Ga 0.000 -1.849 2.068", "Ga 1.601 0.924 2.068", "Ga 0.000 0.000 -3.207", "N 1.609 2.778 -1.194", "N 3.210 0.004 -1.194", "N -1.601 -2.782 -1.194", "N 1.601 -2.782 -1.194", "N -3.210 0.004 -1.194", "N -1.608 2.778 -1.194"]}, "run_times": ["r²SCAN relaxation of the perfect crystal, in the DFT code (2 atoms): 8 s on 8 vCPUs (AMD EPYC).", "r²SCAN relaxation of a fault, with single points of it and of the perfect crystal, in the DFT code, 2 runs (16 to 34 atoms): 32 to 112 s each on 16 vCPUs (AMD EPYC).", "a search of a guest's sites and forms on the learned potential PET-MAD (192 atoms): 175 s on 16 vCPUs (Intel Xeon).", "r²SCAN runs of the wide cell without a guest, in the DFT code, 2 runs (192 atoms): 21 to 72 s each on 16 vCPUs (AMD EPYC, Intel Xeon).", "r²SCAN relaxation and single point of a guest at one site, in the DFT code, 24 runs (193 atoms): 204 to 1,036 s each on 16 vCPUs (AMD EPYC, Intel Xeon).", "HSE06 single points on r²SCAN's structures, in the DFT code (193 atoms): 1,330 s on 32 vCPUs (Intel Xeon).", "PBEsol search for the perfect crystal's volume, in the DFT code (2 atoms): 4 s on 8 vCPUs (AMD EPYC).", "PBEsol single points on r²SCAN's structures, in the DFT code, 3 runs (193 atoms): 128 to 212 s each on 16 vCPUs (Intel Xeon)."]}